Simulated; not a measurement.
{"series": "Mg in conducting borides, oxides and phosphides, between the sites", "what_changes": "the host", "about": "These values are gathered from the members' own records, and the series may have further members that aren't given here. A pair of members is compared in the methods that have both. The methods disagree on it if two put it in opposite orders, each by more than any stated margin, and it's otherwise too close to tell if one is within that margin. Signs are counted likewise. A percentage is null where the mean size is within the margin. Agreement between methods doesn't show that they're right.", "quantities": [{"quantity": "the solution energy from the guest's element, in eV", "methods_and_checks": [{"for": ["TiB₂", "ZrB₂", "NbB₂", "MoP", "HfB₂", "TaB₂", "IrO₂"], "about": "Calculated in the DFT code at 0 K, at r²SCAN's structures, which began from a learned potential's search. The other methods are single points. These solution energies haven't been checked against measurements."}, {"for": ["RuO₂"], "about": "The other methods are single points. These solution energies haven't been checked against measurements."}], "members": [{"member": "TiB₂", "note": "In its lowest form the guest has taken a host atom's site, and pushed that atom out. Its own record lists a doubt.", "r²SCAN": 11.94, "PBEsol": 11.77, "RPBE": 11.5, "optB86b-vdW": 11.54}, {"member": "ZrB₂", "note": "In its lowest form the guest has taken a host atom's site, and pushed that atom out. Its own record lists a doubt.", "r²SCAN": 10.14, "PBEsol": 10.3, "RPBE": 9.92, "optB86b-vdW": 9.96}, {"member": "NbB₂", "note": "In its lowest form the guest has taken a host atom's site, and pushed that atom out. Its own record lists a doubt.", "r²SCAN": 9.59, "PBEsol": 9.83, "RPBE": 9.44, "optB86b-vdW": 9.42}, {"member": "MoP", "r²SCAN": 5.83, "PBEsol": 6.02, "RPBE": 5.83, "optB86b-vdW": 5.75}, {"member": "RuO₂"}, {"member": "HfB₂", "note": "In its lowest form the guest has taken a host atom's site, and pushed that atom out. Its own record lists a doubt.", "r²SCAN": 11.37, "PBEsol": 11.39, "RPBE": 10.89, "optB86b-vdW": 11.0}, {"member": "TaB₂", "note": "In its lowest form the guest has taken a host atom's site, and pushed that atom out. Its own record lists a doubt.", "r²SCAN": 9.7, "PBEsol": 9.93, "RPBE": 9.39, "optB86b-vdW": 9.46}, {"member": "IrO₂", "r²SCAN": -0.79, "PBEsol": -0.18, "RPBE": -0.27, "optB86b-vdW": -0.48}]}, {"quantity": "the migration barrier as an interstitial, along the easiest direction, in eV", "methods_and_checks": [{"for": ["TiB₂", "ZrB₂", "NbB₂", "MoP", "HfB₂", "TaB₂", "IrO₂"], "about": "Calculated in the DFT code at 0 K, at r²SCAN's structures, which began from a learned potential's search. The other methods are single points. Interstitials' barriers in compounds haven't been checked against measurements."}, {"for": ["RuO₂"], "about": "The other methods are single points. Interstitials' barriers in compounds haven't been checked against measurements."}], "members": [{"member": "TiB₂", "note": "In its lowest form the guest has taken a host atom's site, and pushed that atom out. Its own record lists a doubt.", "r²SCAN": 0.62, "PBEsol": 0.62, "RPBE": 0.72, "optB86b-vdW": 0.58}, {"member": "ZrB₂", "note": "In its lowest form the guest has taken a host atom's site, and pushed that atom out. Its own record lists a doubt.", "r²SCAN": 2.53, "PBEsol": 2.21, "RPBE": 2.57, "optB86b-vdW": 2.41}, {"member": "NbB₂", "note": "In its lowest form the guest has taken a host atom's site, and pushed that atom out. Its own record lists a doubt.", "r²SCAN": 2.67, "PBEsol": 2.54, "RPBE": 2.63, "optB86b-vdW": 2.55}, {"member": "MoP", "r²SCAN": 1.08, "PBEsol": 0.93, "RPBE": 0.91, "optB86b-vdW": 1.05}, {"member": "RuO₂"}, {"member": "HfB₂", "note": "In its lowest form the guest has taken a host atom's site, and pushed that atom out. Its own record lists a doubt.", "r²SCAN": 2.53, "PBEsol": 2.28, "RPBE": 2.72, "optB86b-vdW": 2.47}, {"member": "TaB₂", "note": "In its lowest form the guest has taken a host atom's site, and pushed that atom out. Its own record lists a doubt.", "r²SCAN": 3.26, "PBEsol": 3.07, "RPBE": 3.22, "optB86b-vdW": 3.08}, {"member": "IrO₂", "note": "Its own record lists a doubt.", "r²SCAN": 0.04, "PBEsol": 0.05, "RPBE": 0.02, "optB86b-vdW": 0.05}]}]}